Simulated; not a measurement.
{"formula": "Rb3Cm(PO4)2", "space_group": "P-3m1", "property": "orbital make-up of the electronic states", "method": {"name": "r²SCAN, with Löwdin's projections of the states", "program": "our DFT code", "known_error": "In our tests on 61 crystals, our DFT code and VASP agreed within 0.05 eV on a centre and 1 point on a share nine times in ten, but another choice of orbitals often changes a share by 10 to 60% of itself, and typically moves a centre by 0.1 eV, or by 0.3 for an early metal's d and 0.7 for a metal's p."}, "notes": ["Our DFT code projects the states on free atoms' orbitals, made orthogonal by Löwdin's method, and our own script averages over energy, so counts and shares are approximate.", "A shell's centre is the mean energy of the middle 80% of its filled states, over all its element's atoms, and its marks are the means around their 10% and 90% points. Its count includes its share of the bonds, so a formally empty shell has one too.", "What a shell has below the lowest energy that is counted, as in the 2s bands of N, O and F, is left out, so its count can be short.", "Energies are from the valence-band top, and states are counted down to −12 eV, or −17 for Rb 4p. A shell may have gaps between its marks, so its centre is a mean and needn't be a level. Weight in a distant band can pull a mark far out, and the centre too.", "In reality the 5f states of Cm are much changed by spin–orbit coupling and by correlation, which are left out, so their figures are only a rough guide.", "The shares of the highest filled and the lowest empty state are means over any states that are degenerate with them. Those within 0.3 eV can differ, since a flatter band nearby can outweigh that state.", "The rest of the states lies in shells that aren't named, such as most elements' outer s, or in no orbital, as between the atoms. Most metals' empty p shells aren't projected on, so their neighbours' counts and shares take in part of that weight.", "The d shell of Cm is wide enough to take in part of the neighbours' states, so its weight in the filled states can be too high.", "These states are calculated without spin–orbit coupling, which would split Rb 4p.", "The remaining notes are on the crystal's structure and ground state.", "Nearly all the compounds of Cm from which the hull is built are copies of like elements' compounds, so a missing competing phase is likelier than usual.", "The gap in r²SCAN is typically 20 to 30% too narrow, by our tests.", "With spin–orbit coupling a gap in r²SCAN is usually too narrow, so it needn't be nearer the real one than the gap without.", "r²SCAN can choose the wrong magnetic order, or give one to a crystal that really has none."], "caution": "The crystal's structure or ground state is in some doubt; see the notes after the results.", "structure": {"cell": {"a": 5.801, "c": 8.104}, "sites": [["Rb", "1a", 0, 0, 0], ["Rb", "2d", "1/3", "2/3", 0.2555], ["Cm", "1b", 0, 0, 0.5], ["P", "2d", "1/3", "2/3", 0.7357], ["O", "2d", "1/3", "2/3", 0.9222], ["O", "6i", 0.1883, 0.8117, 0.6681]], "relaxed_in": "r²SCAN", "starting_structure": "a guess, made by putting other elements into another crystal's structure, with its cell estimated from like compounds, by learned potentials and a fit to DFT's volumes"}, "values": {"filled_shells": {"Rb 4p": {"electrons_per_atom": 6.0, "centre_eV": -9.59, "lower_mark_eV": -10.0, "upper_mark_eV": -9.2}, "Cm 6d": {"electrons_per_atom": 1.2, "centre_eV": -4.22, "lower_mark_eV": -8.2, "upper_mark_eV": -1.5}, "Cm 5f": {"electrons_per_atom": 7.1, "centre_eV": -0.76, "lower_mark_eV": -2.1, "upper_mark_eV": -0.2}, "P 3p": {"electrons_per_atom": 1.1, "centre_eV": -5.12, "lower_mark_eV": -6.3, "upper_mark_eV": -3.1}, "O 2p": {"electrons_per_atom": 5.0, "centre_eV": -2.86, "lower_mark_eV": -6.1, "upper_mark_eV": -0.7}}, "shares_within_0.3_eV_of_the_valence_band_top_percent": {"Cm 5f": 55, "O 2p": 43, "the rest": 2}, "shares_within_0.3_eV_of_the_conduction_band_bottom_percent": {"Cm 5f": 98, "O 2p": 1, "the rest": 1}, "shares_of_the_highest_filled_state_percent": {"O 2p": 52, "Cm 5f": 47, "the rest": 2}, "shares_of_the_lowest_empty_state_percent": {"Cm 5f": 98, "the rest": 2}}, "ground_state": {"method": "r²SCAN", "program": "our DFT code", "energy_above_hull_meV_per_atom": 0, "magnetic_order": "antiferromagnetic", "kind_of_order_is_decided_in_this_method": false}, "notes_on_the_results": {"notes": ["The highest energy at which Rb 4p holds most of the states is −9.27 eV, and the next band begins 1.00 eV above that.", "The remaining notes are on the crystal's structure and ground state.", "The magnetic order is undecided, since the lowest states are too close to rank with confidence.", "The gap depends on the order: in r²SCAN and on the same k-points, another state, with a net moment of 7.0 μB per formula unit, has a gap that is 0.06 eV narrower."]}, "run_times": {"this_property": ["Our DFT code, r²SCAN single point with density of states (28 atoms, 45 k-points, 420-point k-mesh for the density of states, spin-polarised): 3.5 min on 16 vCPUs (Intel Xeon)."]}}